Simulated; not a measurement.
{"series": "Adsorption of the fluorocarbons on β-Si₃N₄(0001) with 6.0 F and 6.0 NH per nm²", "what_changes": "the carbon frame", "about": "These values are gathered from the members' own records, and the series may have further members that aren't given here. A pair of members is compared in the methods that have both. The methods disagree on it if two put it in opposite orders, each by more than any stated margin, and it's otherwise too close to tell if one is within that margin. Signs are counted likewise. A percentage is null where the mean size is within the margin. Agreement between methods doesn't show that they're right.", "quantities": [{"quantity": "adsorption energy, in eV", "methods_and_checks": ["Plane-wave PAW DFT, with one adsorbate in a periodic slab's cell. A learned potential proposed the poses, r²SCAN+rVV10 relaxed the best, and the other functionals took its lowest structure, which they relaxed again on metals and left as it was elsewhere, so another form may be lower in them. Each value is for the lowest structure found in which the adsorbate stays whole, counted from the clean slab and the free adsorbate, and is negative for binding. A member that reacted in every start, or in effect in its lowest structure, is missing. Reactions weren't searched for and no barrier was calculated, so a member with no remark on a lower product may be only metastable too. Members can also differ in their cell, as each one's coverage shows, and unlike surfaces in their slab's thickness and in how fully they're ended."], "members": [{"member": "CF4", "note": "0.7 per nm²; no bond to the surface; its class is unchecked against measurements", "r²SCAN+rVV10": -0.28, "rev-vdW-DF2": -0.19, "RPBE-D3": -0.16, "HSE06-D3": -0.18, "ωB97M-V": -0.26}, {"member": "C4F6", "note": "0.7 per nm²; no bond to the surface; its class is unchecked against measurements", "r²SCAN+rVV10": -0.52, "rev-vdW-DF2": -0.38, "RPBE-D3": -0.35, "HSE06-D3": -0.41, "ωB97M-V": -0.51}, {"member": "C4F8", "note": "0.7 per nm²; no bond to the surface; its class is unchecked against measurements", "r²SCAN+rVV10": -0.51, "rev-vdW-DF2": -0.35, "RPBE-D3": -0.28, "HSE06-D3": -0.34, "ωB97M-V": -0.5}], "agreement": {"margin": 0.05, "all methods": {"on_each_member's_sign": {"agree": 3, "disagree": 0}, "on_each_pair's_order": {"agree": 2, "disagree": 0, "too_close_to_tell": 1}}, "rev-vdW-DF2 against r²SCAN+rVV10": {"on_each_member's_sign": {"agree": 3, "disagree": 0}, "on_each_pair's_order": {"agree": 2, "disagree": 0, "too_close_to_tell": 1}, "mean_difference": 0.13, "mean_absolute_difference_as_percent_of_the_mean_size": 29.8, "mean_absolute_difference_in_changes_between_members_as_percent_of_their_mean_size": 29.2}, "RPBE-D3 against r²SCAN+rVV10": {"on_each_member's_sign": {"agree": 3, "disagree": 0}, "on_each_pair's_order": {"agree": 2, "disagree": 0, "too_close_to_tell": 1}, "mean_difference": 0.173, "mean_absolute_difference_as_percent_of_the_mean_size": 39.7, "mean_absolute_difference_in_changes_between_members_as_percent_of_their_mean_size": 45.8}, "HSE06-D3 against r²SCAN+rVV10": {"on_each_member's_sign": {"agree": 3, "disagree": 0}, "on_each_pair's_order": {"agree": 2, "disagree": 0, "too_close_to_tell": 1}, "mean_difference": 0.127, "mean_absolute_difference_as_percent_of_the_mean_size": 29.0, "mean_absolute_difference_in_changes_between_members_as_percent_of_their_mean_size": 29.2}, "ωB97M-V against r²SCAN+rVV10": {"on_each_member's_sign": {"agree": 3, "disagree": 0}, "on_each_pair's_order": {"agree": 2, "disagree": 0, "too_close_to_tell": 1}, "mean_difference": 0.0133, "mean_absolute_difference_as_percent_of_the_mean_size": 3.1, "mean_absolute_difference_in_changes_between_members_as_percent_of_their_mean_size": 4.2}}}]}